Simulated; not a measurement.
{"formula": "BaBiF7", "space_group": "Pa-3", "property": "orbital make-up of the electronic states", "method": {"name": "r²SCAN, with Löwdin's projections of the states", "program": "our DFT code", "known_error": "In our tests on 61 crystals, our DFT code and VASP agreed within 0.05 eV on a centre and 1 point on a share nine times in ten, but another choice of orbitals often changes a share by 10 to 60% of itself, and typically moves a centre by 0.1 eV, or by 0.3 for an early metal's d and 0.7 for a metal's p."}, "notes": ["Our DFT code projects the states on free atoms' orbitals, made orthogonal by Löwdin's method, and our own script averages over energy, so counts and shares are approximate.", "A shell's centre is the mean energy of the middle 80% of its filled states, over all its element's atoms, and its marks are the means around their 10% and 90% points. Its count includes its share of the bonds, so a formally empty shell has one too.", "What a shell has below the lowest energy that is counted, as in the 2s bands of N, O and F, is left out, so its count can be short.", "Energies are from the valence-band top, and states are counted down to −12 eV, or −17 for Ba 5p and Bi 6s. A shell may have gaps between its marks, so its centre is a mean and needn't be a level. Weight in a distant band can pull a mark far out, and the centre too.", "The shares of the highest filled and the lowest empty state are means over any states that are degenerate with them. Those within 0.3 eV can differ, since a flatter band nearby can outweigh that state.", "The rest of the states lies in shells that aren't named, such as most elements' outer s, or in no orbital, as between the atoms. Most metals' empty p shells aren't projected on, so their neighbours' counts and shares take in part of that weight.", "The empty d shell of Ba is projected on for the shares, and not for the counts.", "The d shell of Ba is wide enough to take in part of the neighbours' states, so its weight in the filled states can be too high.", "These states are calculated without spin–orbit coupling, which would split Ba 5p and Bi 6p.", "The remaining notes are on the crystal's structure and ground state.", "The gap of a halide in r²SCAN is typically 25 to 35% too narrow, by our tests."], "structure": {"cell": {"a": 10.051}, "sites": [["Ba", "4a", 0, 0, 0], ["Ba", "4b", 0.5, 0.5, 0.5], ["Bi", "8c", 0.2225, 0.2225, 0.2225], ["F", "8c", 0.3396, 0.3396, 0.3396], ["F", "24d", 0.0466, 0.1158, 0.2552], ["F", "24d", 0.097, 0.1268, 0.7729]], "relaxed_in": "r²SCAN", "starting_structure": "a guess, made by putting other elements into another crystal's structure, and relaxing or resizing it with learned potentials"}, "values": {"filled_shells": {"Ba 5p": {"electrons_per_atom": 6.0, "centre_eV": -8.27, "lower_mark_eV": -8.5, "upper_mark_eV": -7.0}, "Bi 6s": {"electrons_per_atom": 1.0, "centre_eV": -7.88, "lower_mark_eV": -8.6, "upper_mark_eV": -7.5}, "Bi 6p": {"electrons_per_atom": 0.8, "centre_eV": -3.47, "lower_mark_eV": -3.7, "upper_mark_eV": -2.8}, "F 2p": {"electrons_per_atom": 5.6, "centre_eV": -1.38, "lower_mark_eV": -3.4, "upper_mark_eV": -0.2}}, "shares_within_0.3_eV_of_the_valence_band_top_percent": {"F 2p": 99}, "shares_within_0.3_eV_of_the_conduction_band_bottom_percent": {"F 2p": 51, "Bi 6s": 35, "Ba 5d": 1, "the rest": 14}, "shares_of_the_highest_filled_state_percent": {"F 2p": 100}, "shares_of_the_lowest_empty_state_percent": {"F 2p": 48, "Bi 6s": 33, "Ba 5d": 1, "the rest": 18}}, "ground_state": {"method": "r²SCAN", "program": "our DFT code", "energy_above_hull_meV_per_atom": 0, "magnetic_order": "none"}, "notes_on_the_results": {"notes": ["The highest energy at which Ba 5p holds most of the states is −8.15 eV, and the next band begins 0.15 eV above that."]}, "run_times": {"this_property": ["Our DFT code, r²SCAN single point with density of states, 2 runs (72 atoms, 3×3×3 k-mesh, 6×6×6 k-mesh for the density of states): 2.2 to 2.4 min each on 16 vCPUs (Intel Xeon).", "Of these, the runs added for the analysis of the shells (methods run: r²SCAN) used 35 vCPU-minutes.", "Of these, the runs added for the analysis of the band edges (methods run: r²SCAN) used 39 vCPU-minutes.", "A calculation may also rest on runs that weren't added for it."]}}